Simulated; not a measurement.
{"series": "Pairs of a vacancy of La with a defect on a site of O in rhombohedral LaAlO3, at the charge -1", "what_changes": "the partner", "about": "These values are gathered from the members' own records, and the series may have further members that aren't given here. A pair of members is compared in the methods that have both. The methods disagree on it if two put it in opposite orders, each by more than any stated margin, and it's otherwise too close to tell if one is within that margin. Signs are counted likewise. A percentage is null where the mean size is within the margin. Agreement between methods doesn't show that they're right.", "quantities": [{"quantity": "the relaxation volume with the Fermi level tied to the valence band's edge, in Å³", "methods_and_checks": ["Plane-wave PAW DFT, from supercells' stresses, with each method on its own lattice. Against measurements, and as a share of their mean size, HSE06 missed the volumes of 12 dopants in Si, Ge, GaAs and diamond by 20% on average, the pressure shifts of 16 levels in Si, Ge, GaAs and InP by 19%, and the traceless dipoles of 6 defects in Si and diamond by 26%, with every clear sign right. Most of those levels' shifts are largely the band's own. No other host was checked, and so no oxide or nitride."], "members": [{"member": "F on a site of O", "HSE06": -0.3, "DD-r²SCAN": -0.1, "HSEsol": -0.3}, {"member": "a vacancy of O", "HSE06": -0.9, "DD-r²SCAN": -0.9, "r²SCAN": -1.3, "HSEsol": -0.8}], "agreement": {"margin": 0.7, "all methods": {"on_each_member's_sign": {"agree": 1, "disagree": 0, "too_close_to_tell": 1}, "on_each_pair's_order": {"agree": 0, "disagree": 0, "too_close_to_tell": 1}}, "DD-r²SCAN against HSE06": {"on_each_member's_sign": {"agree": 1, "disagree": 0, "too_close_to_tell": 1}, "on_each_pair's_order": {"agree": 0, "disagree": 0, "too_close_to_tell": 1}, "mean_difference": 0.1, "mean_absolute_difference_as_percent_of_the_mean_size": null, "mean_absolute_difference_in_changes_between_members_as_percent_of_their_mean_size": null}, "HSEsol against HSE06": {"on_each_member's_sign": {"agree": 1, "disagree": 0, "too_close_to_tell": 1}, "on_each_pair's_order": {"agree": 0, "disagree": 0, "too_close_to_tell": 1}, "mean_difference": 0.05, "mean_absolute_difference_as_percent_of_the_mean_size": null, "mean_absolute_difference_in_changes_between_members_as_percent_of_their_mean_size": null}}}]}